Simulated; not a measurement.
{"series": "Thermal ALD on Ir(100) from Ir(EtCp)(cod)", "what_changes": "the co-reactant", "about": "These values are gathered from the members' own records, and the series may have further members that aren't given here. A pair of members is compared in the methods that have both. The methods disagree on it if two put it in opposite orders, each by more than any stated margin, and it's otherwise too close to tell if one is within that margin. Signs are counted likewise. A percentage is null where the mean size is within the margin. Agreement between methods doesn't show that they're right.", "quantities": [{"quantity": "the lowest temperature at which the film grows, limited or not, in K", "methods_and_checks": ["Our own mean-field simulations of thermal ALD on one face of the film, every 25 °C from 50 to 650 °C, with rate constants from plane-wave DFT: rev-vdW-DF2's structures and vibrations, and each functional's single points. Doses are 10 Pa of the precursor for 2 s and 100 Pa of each co-reactant for 10 s. optB88-vdW is close kin to rev-vdW-DF2, and RPBE has no dispersion, which can give a molecule a false barrier to landing. The model has only the film's own surface and buries free carbon only where a quantity says so, so it can miss the decomposition that ends a real window. It assumes that by-products never return, so that an uphill cycle can run, that a dose of Si or B limits itself, and that just one layer of a compound film can react in a cycle, and mixes freely. It also assumes that H and a co-reactant's own species don't crowd the precursor's, though in DFT's layers they do. Many windows rest on that, so a note gives rev-vdW-DF2's value with shared crowding where it differs. Each cycle has its own list of steps, whose choice can change a carbon-bearing precursor's growth hundreds of times, and decide whether there is any. A full layer can jam, since a step's products need their whole size in it, which can give a false lack of growth. Growth can be very sensitive to those sizes: making one residue 7% smaller cut one cycle's a hundredfold, and giving fragments that differ only in H their own sizes, in place of one, moved some onsets by over 200 K, in several functionals alike. Growth counts as the film's where it's near its composition, the precursor doesn't go on depositing with its residues, and no one foreign solid stays favoured, with over one atom a nm² of its foreign elements on the face, through all the doses (in unlimited growth, the precursor's) of the last cycle, or of most of the last ones where they swing. One usually is after some dose, so a real film may be impure. Growth doesn't count as self-limited where a longer dose of the precursor, or of a co-reactant with Al or Zn, was found to raise the deposit steeply, to several layers. All four functionals put every checked deposition from a halide, a carbonyl or RuO4 too far uphill, by about half of its enthalpy's mean size, so a lack of growth, or etching, may be false even where they agree. This model missed our pass mark against published processes (70% of each outcome right, and temperatures within 50 K, better than guessing their median and 75% in order). So did an earlier version, whose cases guided its changes. It ran at its own doses, on flat faces, and is fitted to no case, but wasn't built blind to any. Growth counted, self-limited or not, at any temperature that the paper tried, unless one foreign solid stayed favoured. The figures are rev-vdW-DF2's. Its new cases are too few for a pass. Of 6 processes that grew the metal, it grew it in 3, but all of those are just old cases with one more dose. In 6 that grew an oxide or a nitride, it grew no metal, but nothing else either. For 7 precursors, its temperatures of decomposition were a mean 219 K from the published ones (42% of the absolute temperature; +162 K with its sign), or 120 K (23%; +40 K) if their carbon can become graphite, against 85 K for guessing their median. Many of the published ones are only upper bounds, and one is disputed. On the old cases, which are no test of the changes, it grew the metal in 19 of the 24 that did (RPBE in 4, and rev-vdW-DF2 in 2 if every adsorbate crowds every other), and wrongly in 3 of the 11 that didn't. It was off by 78 K (16%; +58 K) in 18 lowest reported temperatures of growth, against 47 K for guessing, and by 267 K (50%; +255 K) in 8 of decomposition, or 126 K (24%; +37 K) with graphite, against 86 K. Temperatures outside 50 to 650 °C count as those ends, and without graphite 9 of the 15 precursors didn't decompose below 650 °C. Most of the processes that grew the metal burn the ligands of Ru, Rh or Ir, and none confirms the model's growth from a chloride, or of a silicide or an aluminide. The model also missed our pass mark on published processes for Co, Cu, Ni, Pt, W and four nitrides, with no silicide or aluminide among them. They were listed beforehand, but the model was then changed after runs on closely related cycles, and a few weren't calculated. In rev-vdW-DF2 it grew the metal in 13 of 15 that did (7 if every adsorbate crowds every other, and 4 in RPBE), though two of those were only a Cu precursor's own decomposition. The count stayed at 13 until more of nitrogen's steps were added, which made it 14, but that came after these results had been seen, so the gain is no test. It grew the metal in just 2 of 12 more that had been set aside as poorer tests. It grew a conducting nitride in 2 of 10 that did, and only from 450 °C. Of 28 that gave an oxide, another nitride or nothing, it wrongly grew the conductor in 11 (4 with that crowding), and nothing in 14. With O₂ or O₃ as the only co-reactant, all 12 processes of Co, Cu, Ni and W really gave oxides, but it gave the metal in 7. It was off by a mean 122 K (23% of the absolute temperature; +89 K with its sign) in 11 lowest reported temperatures of growth, most of all on the nitrides, against 79 K for guessing their median. In 11 temperatures of decomposition, many only bounds and none on Cu or Ni, it was off by 264 K (51%; +264 K), or 135 K (26%; +84 K) with graphite, against 66 K. Those figures count as 650 °C the 2 that didn't grow below that, and the 7 that didn't decompose (1 with graphite)."], "members": [{"member": "CH3OH", "note": "None up to 923 K in rev-vdW-DF2, r²SCAN+rVV10, optB88-vdW and RPBE. The precursor's carbon has no sink in the model's main runs, so any that stays shuts the face, and limits the growth by assumption. A lack of deposition by the precursor alone, or a window's upper end, is therefore no sign that it's stable. In the other limit, if its carbon can also become graphite with no barrier, which may be too easy, the precursor alone first goes on depositing at 325 °C in rev-vdW-DF2. Only bare C atoms and chains become graphite, so any other fragments can jam the face, and delay that by over 100 K."}, {"member": "H2", "note": "None up to 923 K in RPBE. With shared crowding, 673 K. At 350 °C rev-vdW-DF2 favours solid C after Ir(EtCp)(cod), by 0.97 eV an atom. The model keeps such atoms on top, for another dose to remove, so a real film may be less pure, or that solid. The precursor's carbon has no sink in the model's main runs, so any that stays shuts the face, and limits the growth by assumption. A lack of deposition by the precursor alone, or a window's upper end, is therefore no sign that it's stable. In the other limit, if its carbon can also become graphite with no barrier, which may be too easy, the precursor alone first goes on depositing at 325 °C in rev-vdW-DF2. Only bare C atoms and chains become graphite, so any other fragments can jam the face, and delay that by over 100 K.", "rev-vdW-DF2": 573.0, "r²SCAN+rVV10": 573.0, "optB88-vdW": 548.0}, {"member": "H2O", "note": "None up to 923 K in RPBE. With shared crowding, 923 K. At 350 °C rev-vdW-DF2 favours solid C after Ir(EtCp)(cod), by 0.74 eV an atom. The model keeps such atoms on top, for another dose to remove, so a real film may be less pure, or that solid. The precursor's carbon has no sink in the model's main runs, so any that stays shuts the face, and limits the growth by assumption. A lack of deposition by the precursor alone, or a window's upper end, is therefore no sign that it's stable. In the other limit, if its carbon can also become graphite with no barrier, which may be too easy, the precursor alone first goes on depositing at 325 °C in rev-vdW-DF2. Only bare C atoms and chains become graphite, so any other fragments can jam the face, and delay that by over 100 K. At 275 °C in rev-vdW-DF2; 300 °C in r²SCAN+rVV10; 275 °C in optB88-vdW the cycles don't settle, but swing, and their mean is given. Such swings need the model's uniform layer, and may not be real.", "rev-vdW-DF2": 548.0, "r²SCAN+rVV10": 573.0, "optB88-vdW": 548.0}, {"member": "HCOOH", "note": "None up to 923 K in RPBE. With shared crowding, 923 K. The cycles already deposit from 623 K in rev-vdW-DF2 (solid C), 673 K in r²SCAN+rVV10 (solid C) and 598 K in optB88-vdW (solid C), and only the favouring of that solid keeps this from counting. How much of it would form wasn't calculated. The precursor's carbon has no sink in the model's main runs, so any that stays shuts the face, and limits the growth by assumption. A lack of deposition by the precursor alone, or a window's upper end, is therefore no sign that it's stable. In the other limit, if its carbon can also become graphite with no barrier, which may be too easy, the precursor alone first goes on depositing at 325 °C in rev-vdW-DF2. Only bare C atoms and chains become graphite, so any other fragments can jam the face, and delay that by over 100 K. At 325 °C in optB88-vdW the cycles don't settle, but swing, and their mean is given. Such swings need the model's uniform layer, and may not be real.", "rev-vdW-DF2": 798.0, "r²SCAN+rVV10": 898.0, "optB88-vdW": 798.0}, {"member": "N2H4", "note": "None up to 923 K in RPBE. With shared crowding, 698 K. The cycles already deposit from 598 K in optB88-vdW (solid C), and only the favouring of that solid keeps this from counting. How much of it would form wasn't calculated. At 375 °C rev-vdW-DF2 favours solid C after Ir(EtCp)(cod), by 0.82 eV an atom. The model keeps such atoms on top, for another dose to remove, so a real film may be less pure, or that solid. The precursor's carbon has no sink in the model's main runs, so any that stays shuts the face, and limits the growth by assumption. A lack of deposition by the precursor alone, or a window's upper end, is therefore no sign that it's stable. In the other limit, if its carbon can also become graphite with no barrier, which may be too easy, the precursor alone first goes on depositing at 325 °C in rev-vdW-DF2. Only bare C atoms and chains become graphite, so any other fragments can jam the face, and delay that by over 100 K. At 300 to 325 °C in optB88-vdW the cycles don't settle, but swing, and their mean is given. Such swings need the model's uniform layer, and may not be real.", "rev-vdW-DF2": 623.0, "r²SCAN+rVV10": 648.0, "optB88-vdW": 623.0}, {"member": "NH3", "note": "None up to 923 K in RPBE. With shared crowding, none. At 375 °C, in most or all of the last cycles, rev-vdW-DF2 favours solid C after Ir(EtCp)(cod), by 0.83 eV an atom. The model keeps such atoms on top, for another dose to remove, so a real film may be less pure, or that solid. The precursor's carbon has no sink in the model's main runs, so any that stays shuts the face, and limits the growth by assumption. A lack of deposition by the precursor alone, or a window's upper end, is therefore no sign that it's stable. In the other limit, if its carbon can also become graphite with no barrier, which may be too easy, the precursor alone first goes on depositing at 325 °C in rev-vdW-DF2. Only bare C atoms and chains become graphite, so any other fragments can jam the face, and delay that by over 100 K. At 350 to 375 °C in rev-vdW-DF2; 375 °C in r²SCAN+rVV10; 350 °C in optB88-vdW the cycles don't settle, but swing, and their mean is given. Such swings need the model's uniform layer, and may not be real.", "rev-vdW-DF2": 623.0, "r²SCAN+rVV10": 673.0, "optB88-vdW": 623.0}, {"member": "O2", "note": "None up to 923 K in RPBE. With shared crowding, none. At 300 °C rev-vdW-DF2 favours solid C after Ir(EtCp)(cod), by 0.56 eV an atom; and IrO2 after O2, by 0.42 eV an atom. The model keeps such atoms on top, for another dose to remove, so a real film may be less pure, or that solid. The precursor's carbon has no sink in the model's main runs, so any that stays shuts the face, and limits the growth by assumption. A lack of deposition by the precursor alone, or a window's upper end, is therefore no sign that it's stable. In the other limit, if its carbon can also become graphite with no barrier, which may be too easy, the precursor alone first goes on depositing at 325 °C in rev-vdW-DF2. Only bare C atoms and chains become graphite, so any other fragments can jam the face, and delay that by over 100 K. IrO2 or IrO3 leaves as fast as its vapour pressure in the model allows at 325 to 650 °C in rev-vdW-DF2; 500 to 650 °C in r²SCAN+rVV10; 350 to 650 °C in optB88-vdW. That rate is an upper bound, and the pressure can be several powers of ten off, so any etching, onset or end of growth there is unsure. Up to 400 °C the film is etched as IrO3 in only some functionals (375 to 400 °C in rev-vdW-DF2; 400 °C in optB88-vdW; 50 to 400 °C in RPBE), so that may be their error. At 50 °C that gas's vapour pressure is about 1e-21 Pa in rev-vdW-DF2, 1e-30 Pa in r²SCAN+rVV10, 1e-22 Pa in optB88-vdW and 1e2 Pa in RPBE.", "rev-vdW-DF2": 498.0, "r²SCAN+rVV10": 548.0, "optB88-vdW": 523.0}, {"member": "O2 and then H2", "note": "None up to 923 K in RPBE. With shared crowding, 523 K. At 275 °C rev-vdW-DF2 favours solid C after Ir(EtCp)(cod), by 0.84 eV an atom; and IrO2 after O2, by 0.44 eV an atom. The model keeps such atoms on top, for another dose to remove, so a real film may be less pure, or that solid. The precursor's carbon has no sink in the model's main runs, so any that stays shuts the face, and limits the growth by assumption. A lack of deposition by the precursor alone, or a window's upper end, is therefore no sign that it's stable. In the other limit, if its carbon can also become graphite with no barrier, which may be too easy, the precursor alone first goes on depositing at 325 °C in rev-vdW-DF2. Only bare C atoms and chains become graphite, so any other fragments can jam the face, and delay that by over 100 K. IrO2 or IrO3 leaves as fast as its vapour pressure in the model allows at 325 to 650 °C in rev-vdW-DF2; 500 to 650 °C in r²SCAN+rVV10; 350 to 650 °C in optB88-vdW. That rate is an upper bound, and the pressure can be several powers of ten off, so any etching, onset or end of growth there is unsure. Up to 400 °C the film is etched as IrO3 in only some functionals (375 to 400 °C in rev-vdW-DF2; 400 °C in optB88-vdW; 50 to 400 °C in RPBE), so that may be their error. At 50 °C that gas's vapour pressure is about 1e-21 Pa in rev-vdW-DF2, 1e-30 Pa in r²SCAN+rVV10, 1e-22 Pa in optB88-vdW and 1e2 Pa in RPBE.", "rev-vdW-DF2": 473.0, "r²SCAN+rVV10": 523.0, "optB88-vdW": 498.0}, {"member": "O3", "note": "None up to 923 K in RPBE. With shared crowding, none. At 300 °C rev-vdW-DF2 favours solid C after Ir(EtCp)(cod), by 0.56 eV an atom; and IrO2 after O3, by 0.43 eV an atom. The model keeps such atoms on top, for another dose to remove, so a real film may be less pure, or that solid. The precursor's carbon has no sink in the model's main runs, so any that stays shuts the face, and limits the growth by assumption. A lack of deposition by the precursor alone, or a window's upper end, is therefore no sign that it's stable. In the other limit, if its carbon can also become graphite with no barrier, which may be too easy, the precursor alone first goes on depositing at 325 °C in rev-vdW-DF2. Only bare C atoms and chains become graphite, so any other fragments can jam the face, and delay that by over 100 K. IrO2 or IrO3 leaves as fast as its vapour pressure in the model allows at 325 to 650 °C in rev-vdW-DF2; 500 to 650 °C in r²SCAN+rVV10; 350 to 650 °C in optB88-vdW. That rate is an upper bound, and the pressure can be several powers of ten off, so any etching, onset or end of growth there is unsure. Up to 400 °C the film is etched as IrO3 in only some functionals (375 to 400 °C in rev-vdW-DF2; 400 °C in optB88-vdW; 50 to 400 °C in RPBE), so that may be their error. At 50 °C that gas's vapour pressure is about 1e-21 Pa in rev-vdW-DF2, 1e-30 Pa in r²SCAN+rVV10, 1e-22 Pa in optB88-vdW and 1e2 Pa in RPBE.", "rev-vdW-DF2": 498.0, "r²SCAN+rVV10": 548.0, "optB88-vdW": 523.0}, {"member": "O3 and then H2", "note": "None up to 923 K in RPBE. With shared crowding, 523 K. At 275 °C rev-vdW-DF2 favours solid C after Ir(EtCp)(cod), by 0.84 eV an atom; and IrO2 after O3, by 0.45 eV an atom. The model keeps such atoms on top, for another dose to remove, so a real film may be less pure, or that solid. The precursor's carbon has no sink in the model's main runs, so any that stays shuts the face, and limits the growth by assumption. A lack of deposition by the precursor alone, or a window's upper end, is therefore no sign that it's stable. In the other limit, if its carbon can also become graphite with no barrier, which may be too easy, the precursor alone first goes on depositing at 325 °C in rev-vdW-DF2. Only bare C atoms and chains become graphite, so any other fragments can jam the face, and delay that by over 100 K. IrO2 or IrO3 leaves as fast as its vapour pressure in the model allows at 325 to 650 °C in rev-vdW-DF2; 500 to 650 °C in r²SCAN+rVV10; 350 to 650 °C in optB88-vdW. That rate is an upper bound, and the pressure can be several powers of ten off, so any etching, onset or end of growth there is unsure. Up to 400 °C the film is etched as IrO3 in only some functionals (375 to 400 °C in rev-vdW-DF2; 400 °C in optB88-vdW; 50 to 400 °C in RPBE), so that may be their error. At 50 °C that gas's vapour pressure is about 1e-21 Pa in rev-vdW-DF2, 1e-30 Pa in r²SCAN+rVV10, 1e-22 Pa in optB88-vdW and 1e2 Pa in RPBE.", "rev-vdW-DF2": 473.0, "r²SCAN+rVV10": 523.0, "optB88-vdW": 498.0}], "agreement": {"margin": 25.0, "all methods": {"on_each_member's_sign": {"agree": 9, "disagree": 0}, "on_each_pair's_order": {"agree": 24, "disagree": 0, "too_close_to_tell": 12}}, "r²SCAN+rVV10 against rev-vdW-DF2": {"on_each_member's_sign": {"agree": 9, "disagree": 0}, "on_each_pair's_order": {"agree": 24, "disagree": 0, "too_close_to_tell": 12}, "mean_difference": 44.4, "mean_absolute_difference_as_percent_of_the_mean_size": 7.8, "mean_absolute_difference_in_changes_between_members_as_percent_of_their_mean_size": 25.3}, "optB88-vdW against rev-vdW-DF2": {"on_each_member's_sign": {"agree": 9, "disagree": 0}, "on_each_pair's_order": {"agree": 24, "disagree": 0, "too_close_to_tell": 12}, "mean_difference": 8.33, "mean_absolute_difference_as_percent_of_the_mean_size": 2.4, "mean_absolute_difference_in_changes_between_members_as_percent_of_their_mean_size": 16.9}}}, {"quantity": "the width of the film's window of self-limited growth up to 400 °C, in K (25 for each temperature in it)", "methods_and_checks": ["Our own mean-field simulations of thermal ALD on one face of the film, every 25 °C from 50 to 650 °C, with rate constants from plane-wave DFT: rev-vdW-DF2's structures and vibrations, and each functional's single points. Doses are 10 Pa of the precursor for 2 s and 100 Pa of each co-reactant for 10 s. optB88-vdW is close kin to rev-vdW-DF2, and RPBE has no dispersion, which can give a molecule a false barrier to landing. The model has only the film's own surface and buries free carbon only where a quantity says so, so it can miss the decomposition that ends a real window. It assumes that by-products never return, so that an uphill cycle can run, that a dose of Si or B limits itself, and that just one layer of a compound film can react in a cycle, and mixes freely. It also assumes that H and a co-reactant's own species don't crowd the precursor's, though in DFT's layers they do. Many windows rest on that, so a note gives rev-vdW-DF2's value with shared crowding where it differs. Each cycle has its own list of steps, whose choice can change a carbon-bearing precursor's growth hundreds of times, and decide whether there is any. A full layer can jam, since a step's products need their whole size in it, which can give a false lack of growth. Growth can be very sensitive to those sizes: making one residue 7% smaller cut one cycle's a hundredfold, and giving fragments that differ only in H their own sizes, in place of one, moved some onsets by over 200 K, in several functionals alike. Growth counts as the film's where it's near its composition, the precursor doesn't go on depositing with its residues, and no one foreign solid stays favoured, with over one atom a nm² of its foreign elements on the face, through all the doses (in unlimited growth, the precursor's) of the last cycle, or of most of the last ones where they swing. One usually is after some dose, so a real film may be impure. Growth doesn't count as self-limited where a longer dose of the precursor, or of a co-reactant with Al or Zn, was found to raise the deposit steeply, to several layers. All four functionals put every checked deposition from a halide, a carbonyl or RuO4 too far uphill, by about half of its enthalpy's mean size, so a lack of growth, or etching, may be false even where they agree. This model missed our pass mark against published processes (70% of each outcome right, and temperatures within 50 K, better than guessing their median and 75% in order). So did an earlier version, whose cases guided its changes. It ran at its own doses, on flat faces, and is fitted to no case, but wasn't built blind to any. Growth counted, self-limited or not, at any temperature that the paper tried, unless one foreign solid stayed favoured. The figures are rev-vdW-DF2's. Its new cases are too few for a pass. Of 6 processes that grew the metal, it grew it in 3, but all of those are just old cases with one more dose. In 6 that grew an oxide or a nitride, it grew no metal, but nothing else either. For 7 precursors, its temperatures of decomposition were a mean 219 K from the published ones (42% of the absolute temperature; +162 K with its sign), or 120 K (23%; +40 K) if their carbon can become graphite, against 85 K for guessing their median. Many of the published ones are only upper bounds, and one is disputed. On the old cases, which are no test of the changes, it grew the metal in 19 of the 24 that did (RPBE in 4, and rev-vdW-DF2 in 2 if every adsorbate crowds every other), and wrongly in 3 of the 11 that didn't. It was off by 78 K (16%; +58 K) in 18 lowest reported temperatures of growth, against 47 K for guessing, and by 267 K (50%; +255 K) in 8 of decomposition, or 126 K (24%; +37 K) with graphite, against 86 K. Temperatures outside 50 to 650 °C count as those ends, and without graphite 9 of the 15 precursors didn't decompose below 650 °C. Most of the processes that grew the metal burn the ligands of Ru, Rh or Ir, and none confirms the model's growth from a chloride, or of a silicide or an aluminide. The model also missed our pass mark on published processes for Co, Cu, Ni, Pt, W and four nitrides, with no silicide or aluminide among them. They were listed beforehand, but the model was then changed after runs on closely related cycles, and a few weren't calculated. In rev-vdW-DF2 it grew the metal in 13 of 15 that did (7 if every adsorbate crowds every other, and 4 in RPBE), though two of those were only a Cu precursor's own decomposition. The count stayed at 13 until more of nitrogen's steps were added, which made it 14, but that came after these results had been seen, so the gain is no test. It grew the metal in just 2 of 12 more that had been set aside as poorer tests. It grew a conducting nitride in 2 of 10 that did, and only from 450 °C. Of 28 that gave an oxide, another nitride or nothing, it wrongly grew the conductor in 11 (4 with that crowding), and nothing in 14. With O₂ or O₃ as the only co-reactant, all 12 processes of Co, Cu, Ni and W really gave oxides, but it gave the metal in 7. It was off by a mean 122 K (23% of the absolute temperature; +89 K with its sign) in 11 lowest reported temperatures of growth, most of all on the nitrides, against 79 K for guessing their median. In 11 temperatures of decomposition, many only bounds and none on Cu or Ni, it was off by 264 K (51%; +264 K), or 135 K (26%; +84 K) with graphite, against 66 K. Those figures count as 650 °C the 2 that didn't grow below that, and the 7 that didn't decompose (1 with graphite)."], "members": [{"member": "CH3OH", "note": "The precursor's carbon has no sink in the model's main runs, so any that stays shuts the face, and limits the growth by assumption. A lack of deposition by the precursor alone, or a window's upper end, is therefore no sign that it's stable. In the other limit, if its carbon can also become graphite with no barrier, which may be too easy, the precursor alone first goes on depositing at 325 °C in rev-vdW-DF2. Only bare C atoms and chains become graphite, so any other fragments can jam the face, and delay that by over 100 K.", "rev-vdW-DF2": 0.0, "r²SCAN+rVV10": 0.0, "optB88-vdW": 0.0, "RPBE": 0.0}, {"member": "H2", "note": "With shared crowding, 25 K. The precursor's own deposition leaves 25 K of rev-vdW-DF2's window if its carbon can also become graphite with no barrier. At 350 °C rev-vdW-DF2 favours solid C after Ir(EtCp)(cod), by 0.97 eV an atom. The model keeps such atoms on top, for another dose to remove, so a real film may be less pure, or that solid. The precursor's carbon has no sink in the model's main runs, so any that stays shuts the face, and limits the growth by assumption. A lack of deposition by the precursor alone, or a window's upper end, is therefore no sign that it's stable. In the other limit, if its carbon can also become graphite with no barrier, which may be too easy, the precursor alone first goes on depositing at 325 °C in rev-vdW-DF2. Only bare C atoms and chains become graphite, so any other fragments can jam the face, and delay that by over 100 K.", "rev-vdW-DF2": 125.0, "r²SCAN+rVV10": 125.0, "optB88-vdW": 150.0, "RPBE": 0.0}, {"member": "H2O", "note": "With shared crowding, 0 K. The precursor's own deposition leaves 50 K of rev-vdW-DF2's window if its carbon can also become graphite with no barrier. At 350 °C rev-vdW-DF2 favours solid C after Ir(EtCp)(cod), by 0.74 eV an atom. The model keeps such atoms on top, for another dose to remove, so a real film may be less pure, or that solid. The precursor's carbon has no sink in the model's main runs, so any that stays shuts the face, and limits the growth by assumption. A lack of deposition by the precursor alone, or a window's upper end, is therefore no sign that it's stable. In the other limit, if its carbon can also become graphite with no barrier, which may be too easy, the precursor alone first goes on depositing at 325 °C in rev-vdW-DF2. Only bare C atoms and chains become graphite, so any other fragments can jam the face, and delay that by over 100 K. At 275 °C in rev-vdW-DF2; 300 °C in r²SCAN+rVV10; 275 °C in optB88-vdW the cycles don't settle, but swing, and their mean is given. Such swings need the model's uniform layer, and may not be real.", "rev-vdW-DF2": 150.0, "r²SCAN+rVV10": 125.0, "optB88-vdW": 150.0, "RPBE": 0.0}, {"member": "HCOOH", "note": "The precursor's carbon has no sink in the model's main runs, so any that stays shuts the face, and limits the growth by assumption. A lack of deposition by the precursor alone, or a window's upper end, is therefore no sign that it's stable. In the other limit, if its carbon can also become graphite with no barrier, which may be too easy, the precursor alone first goes on depositing at 325 °C in rev-vdW-DF2. Only bare C atoms and chains become graphite, so any other fragments can jam the face, and delay that by over 100 K. At 325 °C in optB88-vdW the cycles don't settle, but swing, and their mean is given. Such swings need the model's uniform layer, and may not be real.", "rev-vdW-DF2": 0.0, "r²SCAN+rVV10": 0.0, "optB88-vdW": 0.0, "RPBE": 0.0}, {"member": "N2H4", "note": "With shared crowding, 0 K. The precursor's own deposition leaves 0 K of rev-vdW-DF2's window if its carbon can also become graphite with no barrier. At 375 °C rev-vdW-DF2 favours solid C after Ir(EtCp)(cod), by 0.82 eV an atom. The model keeps such atoms on top, for another dose to remove, so a real film may be less pure, or that solid. The precursor's carbon has no sink in the model's main runs, so any that stays shuts the face, and limits the growth by assumption. A lack of deposition by the precursor alone, or a window's upper end, is therefore no sign that it's stable. In the other limit, if its carbon can also become graphite with no barrier, which may be too easy, the precursor alone first goes on depositing at 325 °C in rev-vdW-DF2. Only bare C atoms and chains become graphite, so any other fragments can jam the face, and delay that by over 100 K. At 300 to 325 °C in optB88-vdW the cycles don't settle, but swing, and their mean is given. Such swings need the model's uniform layer, and may not be real.", "rev-vdW-DF2": 75.0, "r²SCAN+rVV10": 50.0, "optB88-vdW": 75.0, "RPBE": 0.0}, {"member": "NH3", "note": "With shared crowding, 0 K. The precursor's own deposition leaves 0 K of rev-vdW-DF2's window if its carbon can also become graphite with no barrier. At 375 °C, in most or all of the last cycles, rev-vdW-DF2 favours solid C after Ir(EtCp)(cod), by 0.83 eV an atom. The model keeps such atoms on top, for another dose to remove, so a real film may be less pure, or that solid. The precursor's carbon has no sink in the model's main runs, so any that stays shuts the face, and limits the growth by assumption. A lack of deposition by the precursor alone, or a window's upper end, is therefore no sign that it's stable. In the other limit, if its carbon can also become graphite with no barrier, which may be too easy, the precursor alone first goes on depositing at 325 °C in rev-vdW-DF2. Only bare C atoms and chains become graphite, so any other fragments can jam the face, and delay that by over 100 K. At 350 to 375 °C in rev-vdW-DF2; 375 °C in r²SCAN+rVV10; 350 °C in optB88-vdW the cycles don't settle, but swing, and their mean is given. Such swings need the model's uniform layer, and may not be real.", "rev-vdW-DF2": 75.0, "r²SCAN+rVV10": 25.0, "optB88-vdW": 75.0, "RPBE": 0.0}, {"member": "O2", "note": "With shared crowding, 0 K. The precursor's own deposition leaves 100 K of rev-vdW-DF2's window if its carbon can also become graphite with no barrier. At 300 °C rev-vdW-DF2 favours solid C after Ir(EtCp)(cod), by 0.56 eV an atom; and IrO2 after O2, by 0.42 eV an atom. The model keeps such atoms on top, for another dose to remove, so a real film may be less pure, or that solid. The precursor's carbon has no sink in the model's main runs, so any that stays shuts the face, and limits the growth by assumption. A lack of deposition by the precursor alone, or a window's upper end, is therefore no sign that it's stable. In the other limit, if its carbon can also become graphite with no barrier, which may be too easy, the precursor alone first goes on depositing at 325 °C in rev-vdW-DF2. Only bare C atoms and chains become graphite, so any other fragments can jam the face, and delay that by over 100 K. IrO2 or IrO3 leaves as fast as its vapour pressure in the model allows at 325 to 650 °C in rev-vdW-DF2; 500 to 650 °C in r²SCAN+rVV10; 350 to 650 °C in optB88-vdW. That rate is an upper bound, and the pressure can be several powers of ten off, so any etching, onset or end of growth there is unsure. Up to 400 °C the film is etched as IrO3 in only some functionals (375 to 400 °C in rev-vdW-DF2; 400 °C in optB88-vdW; 50 to 400 °C in RPBE), so that may be their error. At 50 °C that gas's vapour pressure is about 1e-21 Pa in rev-vdW-DF2, 1e-30 Pa in r²SCAN+rVV10, 1e-22 Pa in optB88-vdW and 1e2 Pa in RPBE.", "rev-vdW-DF2": 150.0, "r²SCAN+rVV10": 150.0, "optB88-vdW": 150.0, "RPBE": 0.0}, {"member": "O2 and then H2", "note": "With shared crowding, 125 K. The precursor's own deposition leaves 125 K of rev-vdW-DF2's window if its carbon can also become graphite with no barrier. At 275 °C rev-vdW-DF2 favours solid C after Ir(EtCp)(cod), by 0.84 eV an atom; and IrO2 after O2, by 0.44 eV an atom. The model keeps such atoms on top, for another dose to remove, so a real film may be less pure, or that solid. The precursor's carbon has no sink in the model's main runs, so any that stays shuts the face, and limits the growth by assumption. A lack of deposition by the precursor alone, or a window's upper end, is therefore no sign that it's stable. In the other limit, if its carbon can also become graphite with no barrier, which may be too easy, the precursor alone first goes on depositing at 325 °C in rev-vdW-DF2. Only bare C atoms and chains become graphite, so any other fragments can jam the face, and delay that by over 100 K. IrO2 or IrO3 leaves as fast as its vapour pressure in the model allows at 325 to 650 °C in rev-vdW-DF2; 500 to 650 °C in r²SCAN+rVV10; 350 to 650 °C in optB88-vdW. That rate is an upper bound, and the pressure can be several powers of ten off, so any etching, onset or end of growth there is unsure. Up to 400 °C the film is etched as IrO3 in only some functionals (375 to 400 °C in rev-vdW-DF2; 400 °C in optB88-vdW; 50 to 400 °C in RPBE), so that may be their error. At 50 °C that gas's vapour pressure is about 1e-21 Pa in rev-vdW-DF2, 1e-30 Pa in r²SCAN+rVV10, 1e-22 Pa in optB88-vdW and 1e2 Pa in RPBE.", "rev-vdW-DF2": 175.0, "r²SCAN+rVV10": 175.0, "optB88-vdW": 175.0, "RPBE": 0.0}, {"member": "O3", "note": "With shared crowding, 0 K. The precursor's own deposition leaves 100 K of rev-vdW-DF2's window if its carbon can also become graphite with no barrier. At 300 °C rev-vdW-DF2 favours solid C after Ir(EtCp)(cod), by 0.56 eV an atom; and IrO2 after O3, by 0.43 eV an atom. The model keeps such atoms on top, for another dose to remove, so a real film may be less pure, or that solid. The precursor's carbon has no sink in the model's main runs, so any that stays shuts the face, and limits the growth by assumption. A lack of deposition by the precursor alone, or a window's upper end, is therefore no sign that it's stable. In the other limit, if its carbon can also become graphite with no barrier, which may be too easy, the precursor alone first goes on depositing at 325 °C in rev-vdW-DF2. Only bare C atoms and chains become graphite, so any other fragments can jam the face, and delay that by over 100 K. IrO2 or IrO3 leaves as fast as its vapour pressure in the model allows at 325 to 650 °C in rev-vdW-DF2; 500 to 650 °C in r²SCAN+rVV10; 350 to 650 °C in optB88-vdW. That rate is an upper bound, and the pressure can be several powers of ten off, so any etching, onset or end of growth there is unsure. Up to 400 °C the film is etched as IrO3 in only some functionals (375 to 400 °C in rev-vdW-DF2; 400 °C in optB88-vdW; 50 to 400 °C in RPBE), so that may be their error. At 50 °C that gas's vapour pressure is about 1e-21 Pa in rev-vdW-DF2, 1e-30 Pa in r²SCAN+rVV10, 1e-22 Pa in optB88-vdW and 1e2 Pa in RPBE.", "rev-vdW-DF2": 150.0, "r²SCAN+rVV10": 150.0, "optB88-vdW": 150.0, "RPBE": 0.0}, {"member": "O3 and then H2", "note": "With shared crowding, 125 K. The precursor's own deposition leaves 125 K of rev-vdW-DF2's window if its carbon can also become graphite with no barrier. At 275 °C rev-vdW-DF2 favours solid C after Ir(EtCp)(cod), by 0.84 eV an atom; and IrO2 after O3, by 0.45 eV an atom. The model keeps such atoms on top, for another dose to remove, so a real film may be less pure, or that solid. The precursor's carbon has no sink in the model's main runs, so any that stays shuts the face, and limits the growth by assumption. A lack of deposition by the precursor alone, or a window's upper end, is therefore no sign that it's stable. In the other limit, if its carbon can also become graphite with no barrier, which may be too easy, the precursor alone first goes on depositing at 325 °C in rev-vdW-DF2. Only bare C atoms and chains become graphite, so any other fragments can jam the face, and delay that by over 100 K. IrO2 or IrO3 leaves as fast as its vapour pressure in the model allows at 325 to 650 °C in rev-vdW-DF2; 500 to 650 °C in r²SCAN+rVV10; 350 to 650 °C in optB88-vdW. That rate is an upper bound, and the pressure can be several powers of ten off, so any etching, onset or end of growth there is unsure. Up to 400 °C the film is etched as IrO3 in only some functionals (375 to 400 °C in rev-vdW-DF2; 400 °C in optB88-vdW; 50 to 400 °C in RPBE), so that may be their error. At 50 °C that gas's vapour pressure is about 1e-21 Pa in rev-vdW-DF2, 1e-30 Pa in r²SCAN+rVV10, 1e-22 Pa in optB88-vdW and 1e2 Pa in RPBE.", "rev-vdW-DF2": 175.0, "r²SCAN+rVV10": 175.0, "optB88-vdW": 175.0, "RPBE": 0.0}], "agreement": {"margin": 25.0, "all methods but RPBE": {"on_each_member's_sign": {"agree": 7, "disagree": 0, "too_close_to_tell": 3}, "on_each_pair's_order": {"agree": 26, "disagree": 0, "too_close_to_tell": 19}}, "all methods": {"on_each_member's_sign": {"agree": 0, "disagree": 0, "too_close_to_tell": 10}, "on_each_pair's_order": {"agree": 0, "disagree": 0, "too_close_to_tell": 45}}, "r²SCAN+rVV10 against rev-vdW-DF2": {"on_each_member's_sign": {"agree": 7, "disagree": 0, "too_close_to_tell": 3}, "on_each_pair's_order": {"agree": 28, "disagree": 0, "too_close_to_tell": 17}, "mean_difference": -10.0, "mean_absolute_difference_as_percent_of_the_mean_size": 9.3, "mean_absolute_difference_in_changes_between_members_as_percent_of_their_mean_size": 21.9}, "optB88-vdW against rev-vdW-DF2": {"on_each_member's_sign": {"agree": 8, "disagree": 0, "too_close_to_tell": 2}, "on_each_pair's_order": {"agree": 28, "disagree": 0, "too_close_to_tell": 17}, "mean_difference": 2.5, "mean_absolute_difference_as_percent_of_the_mean_size": 2.3, "mean_absolute_difference_in_changes_between_members_as_percent_of_their_mean_size": 6.6}, "RPBE against rev-vdW-DF2": {"on_each_member's_sign": {"agree": 0, "disagree": 0, "too_close_to_tell": 10}, "on_each_pair's_order": {"agree": 0, "disagree": 0, "too_close_to_tell": 45}, "mean_difference": -108.0, "mean_absolute_difference_as_percent_of_the_mean_size": 100.0, "mean_absolute_difference_in_changes_between_members_as_percent_of_their_mean_size": 100.0}}}]}